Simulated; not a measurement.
{"formula": "FrAlS3", "space_group": "P2_1/c", "property": "orbital make-up of the electronic states", "method": {"name": "r²SCAN+rVV10, with Löwdin's projections of the states", "program": "our DFT code", "known_error": "In our tests on 61 crystals, our DFT code and VASP agreed within 0.05 eV on a centre and 1 point on a share nine times in ten, but another choice of orbitals often changes a share by 10 to 60% of itself, and typically moves a centre by 0.1 eV, or by 0.3 for an early metal's d and 0.7 for a metal's p."}, "notes": ["Our DFT code projects the states on free atoms' orbitals, made orthogonal by Löwdin's method, and our own script averages over energy, so counts and shares are approximate.", "A shell's centre is the mean energy of the middle 80% of its filled states, over all its element's atoms, and its marks are the means around their 10% and 90% points. Its count includes its share of the bonds, so a formally empty shell has one too.", "Energies are from the valence-band top, and states are counted down to −17 eV. A shell may have gaps between its marks, so its centre is a mean and needn't be a level. Weight in a distant band can pull a mark far out, and the centre too.", "The shares of the highest filled and the lowest empty state are means over any states that are degenerate with them. Those within 0.3 eV can differ, since a flatter band nearby can outweigh that state.", "The rest of the states lies in shells that aren't named, such as most elements' outer s, or in no orbital, as between the atoms. Most metals' empty p shells aren't projected on, so their neighbours' counts and shares take in part of that weight.", "The values leave out spin–orbit coupling.", "The remaining notes are on the crystal's structure and ground state.", "Nearly all the compounds of Fr from which the hull is built are copies of like elements' compounds, so a missing competing phase is likelier than usual.", "The gap in r²SCAN+rVV10 is typically 20 to 30% too narrow, by our tests."], "values": {"filled_shells": {"Al 3p": {"electrons_per_atom": 1.6, "centre_eV": null, "lower_mark_eV": null, "upper_mark_eV": -1.7}, "S 3p": {"electrons_per_atom": 4.7, "centre_eV": -2.45, "lower_mark_eV": -5.4, "upper_mark_eV": -0.4}}, "shares_within_0.3_eV_of_the_valence_band_top_percent": {"S 3p": 95, "Al 3p": 1, "the rest": 4}, "shares_within_0.3_eV_of_the_conduction_band_bottom_percent": {"S 3p": 71, "Al 3p": 4, "the rest": 26}, "shares_of_the_highest_filled_state_percent": {"S 3p": 97, "the rest": 3}, "shares_of_the_lowest_empty_state_percent": {"S 3p": 59, "Al 3p": 5, "the rest": 37}}, "structure": {"cell": {"a": 7.596, "b": 12.637, "c": 6.278, "beta": 107.39}, "sites": [["Fr", "4e", 0.243, 0.083, 0.2085], ["Al", "4e", 0.3101, 0.7305, 0.3685], ["S", "4e", 0.057, 0.6756, 0.8811], ["S", "4e", 0.2043, 0.5848, 0.1598], ["S", "4e", 0.4801, 0.6734, 0.7035]], "relaxed_in": "r²SCAN+rVV10", "starting_structure": "a guess, made by putting other elements into another crystal's structure, with its cell estimated from like compounds, by learned potentials and a fit to DFT's volumes"}, "ground_state": {"method": "r²SCAN+rVV10", "program": "our DFT code", "energy_above_hull_meV_per_atom": 19, "magnetic_order": "none"}, "notes_on_the_results": {"notes": ["Part of Al 3p lies far down, among the s bands, which pull its lower mark down to −13.7 eV, and can pull its centre too, which comes out at −6.58 eV, so neither is given as a value."]}, "run_times": {"this_property": ["Our DFT code, r²SCAN+rVV10 single point with density of states (20 atoms, 60 k-points, 400-point k-mesh for the density of states): 86 s on 16 vCPUs (Intel Xeon)."]}}